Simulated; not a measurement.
{"reaction": "TaCl5 + CH3CH2OH → Ta(CH3CH2O)Cl4 + HCl", "what": "Protolysis in the gas: the CH3CH2O of CH3CH2OH takes the place of Cl on Ta, and that leaves with its H.", "about": "One reaction of two uncharged molecules in the gas. The first is a precursor for atomic layer or chemical vapour deposition, a fragment of one or the product of its earlier exchanges, and the other a co-reactant, etchant, by-product or radical that it may meet. Such reactions run where doses overlap, and are only analogues of those on a surface. The reaction was listed by rule, so the same pair may react faster in another way, and its molecules may never have been made. Each is taken as a monomer, though some, such as BH3 and many of Al's, dimerise. Formulas show which atoms are joined, and no multiple bonds.", "method": {"program": "PySCF 2.15.1, in Gaussian basis sets with density fitting. Elements beyond Kr have scalar-relativistic core potentials, and lighter ones no relativity.", "search": "The learned potential OrbMol-v2 searched each molecule's shapes, conformers and spins. It sought the path from random guesses with the bonds half made, and by drawing the free molecules together, and followed each saddle down on both sides. Isomers of one complex are taken to interconvert freely.", "structures": "The lowest few forms of each molecule and the lowest path's saddles were relaxed in ωB97X-D3(BJ), in def2-TZVP with def2-SVP on C and H. So were that path's intermediates, and the reactants' complex and the deepest one where the potential binds them by over 34 kJ/mol, in one whole spin. That functional also gave the harmonic vibrations (by finite differences), the dipoles, the Mayer bond orders and the Hirshfeld charges, whose free atoms are spherical, spin-restricted Hartree–Fock ones.", "energies": "Single points on those structures in def2-TZVPD, with no counterpoise correction. ωB97M-V is the main method, and each molecule has the spin that is lowest in it. Open shells are unrestricted, and so is a singlet saddle, pair's complex or molecule with a partly filled d shell, where ωB97X-D3(BJ) finds that lower. Those states were tested for stability only in that functional, from which the others start. The d⁰ molecules of Cr, Ru and Os were tested too, unless a doubt says otherwise, but are taken as open shells only where all four functionals prefer that by 8 kJ/mol or more, since exact exchange favours it. Other singlet molecules are restricted and untested. r²SCAN has no exact exchange, and usually puts barriers too low. Spin–orbit coupling is left out, but for the levels of free O, OH and halogen atoms, which are from separate first-order PBE0 runs in our DFT code.", "CCSD(T)": "On restricted Hartree–Fock orbitals with a frozen core, in def2-TZVPP, plus MP2's change on going to def2-QZVPP. It isn't extrapolated to a complete basis. Transition metals' outer s and p shells, and the d shells of Ga to Br and In to I, are correlated in these valence bases with no counterpoise correction, which overbinds their saddles and complexes (by up to 26 kJ/mol, or 39%, in a few tests in MP2).", "thermal_terms": "Ideal gases at 1 bar, of rigid rotors with unscaled harmonic vibrations, each in one conformer. The entropy of modes under about 100 cm⁻¹ is damped by Grimme's formula. All the methods share these terms.", "rates": "Transition-state theory from the free reactants over each saddle, with Eckart's tunnelling. That is in series with their meeting, as hard spheres 5 Å across, and with the products' parting, by detailed balance with such a meeting (or for a single product, with its falling apart at kT/h). They're forward rates, in the limit of high pressure, with any complex in a steady state. An error of 10 kJ/mol changes one eightfold at 300 °C. The shared entropies' error can be tenfold too, and isn't in the spread."}, "known_errors": ["Against measurements on small molecules, ωB97M-V missed three of our five marks. Its reaction enthalpies are off by 7 kJ/mol on average (8%) in 27 cases with no transition metal, which passed, and by 20 (24%) in 14 with one, which missed. Its 16 rates of abstraction are off threefold on average, which passed. Its 12 other rates are off twentyfold, and their changes between like cases by 106%, which missed. The worst are its only two of transition metals: Ti(NMe2)4 with NH3 is ten million times too slow, for no known reason, and Fe(CO)4 with H2, which changes spin, 20,000 times too fast. Its 20 activation energies are off by 7 kJ/mol (42%), which missed. In that order CCSD(T), which lacks that Ti case, is off by 6%, 16%, elevenfold, eightfold and 21%. Four more cases have no calculated rate. Nearly all the rates are of silanes and germanes, and none is of Mo, W, Ru, Rh or Ir, nor of an exchange between centres, a silylation, an addition to an oxo or a transfer of O.", "In 47 random cases with a rate, most of them small, a separate search from other random starts gave one over ten times higher in 1 (2%), by 300,000 times, and over ten times lower in 2.", "DFT refines only the potential's lowest saddle for a stage, unless that fails. "], "molecules": {"TaCl5": {"spin": "singlet", "reacting_bonds": ["Ta–Cl 2.27 Å, order 1.22"], "charges_e": ["Ta +0.61"], "dipole_D": 0.0, "symmetry_number": 6}, "CH3CH2OH": {"spin": "singlet", "reacting_bonds": ["H–O 0.96 Å, order 0.98"], "dipole_D": 1.66, "symmetry_number": 1}, "Ta(CH3CH2O)Cl4": {"spin": "singlet", "reacting_bonds": ["Ta–O 1.82 Å, order 1.31"], "charges_e": ["Ta +0.67"], "dipole_D": 3.88, "symmetry_number": 1}, "HCl": {"spin": "singlet", "reacting_bonds": ["H–Cl 1.28 Å, order 0.99"], "dipole_D": 1.26, "symmetry_number": 1}}, "reaction_enthalpy_at_298_K_kJ_mol": {"ωB97M-V": -42.4, "PW6B95-D3(BJ)": -35.1, "PBE0-D3(BJ)": -33.4, "r²SCAN-D4": -37.0, "CCSD(T)": -44.9, "range": "11.5 kJ/mol, 30% of their mean size", "signs": "agree"}, "of_which_zero_point_kJ_mol": -10.1, "reaction_entropy_at_298_K_J_mol_K": -6.6, "ωB97M-V_reaction_free_energy_at_1_bar_kJ_mol": {"100 °C": -39.3, "200 °C": -37.9, "300 °C": -36.4, "400 °C": -34.9}, "paths": [{"whole_spin": "singlet", "tries": 176, "path": "The lowest found. A lower one may exist.", "stages": [{"saddle_between": "the reactants' complex and the products' complex, by descents on the potential, whose saddle is like this one", "imaginary_mode_cm-1": "687i", "enthalpy_over_the_free_reactants_at_298_K_kJ_mol": {"ωB97M-V": -17.3, "PW6B95-D3(BJ)": -12.6, "PBE0-D3(BJ)": -16.6, "r²SCAN-D4": -24.6, "CCSD(T)": -20.0, "range": "12.0 kJ/mol, 66% of their mean size", "signs": "agree"}, "of_which_zero_point_kJ_mol": -8.2, "entropy_at_298_K_J_mol_K": -169.0, "parting": ["Ta–Cl 2.70 Å, order 0.46", "H–O 1.39 Å, order 0.24"], "forming": ["Ta–O 1.98 Å, order 0.83", "H–Cl 1.43 Å, order 0.68"], "charge_on_the_first_reactants_atoms_e": -0.06, "structure_Å": "Ta 0.00 0.00 0.00; Cl 0.66 -2.16 0.04; Cl 1.92 0.79 1.03; Cl -0.55 2.61 -0.39; Cl -1.95 -0.45 -1.19; Cl -1.21 0.20 1.93; C 0.98 -1.07 -3.41; H 0.93 -1.25 -4.50; H 0.33 -1.80 -2.91; H 2.02 -1.24 -3.08; C 0.55 0.35 -3.11; H 1.16 1.08 -3.67; H -0.51 0.51 -3.36; O 0.73 0.67 -1.72; H 0.23 1.91 -1.35"}], "lowest_complexes_found": [{"what": "the reactants' complex", "enthalpy_over_the_free_reactants_at_298_K_kJ_mol": {"ωB97M-V": -94.4, "PW6B95-D3(BJ)": -88.1, "PBE0-D3(BJ)": -86.1, "r²SCAN-D4": -88.4, "range": "8.3 kJ/mol, 9% of their mean size", "signs": "agree"}, "entropy_at_298_K_J_mol_K": -154.5, "parting": ["Ta–Cl 2.35 Å, order 1.05", "H–O 0.97 Å, order 0.92"], "forming": ["Ta–O 2.25 Å, order 0.38", "H–Cl 2.57 Å, order 0.00"], "charge_on_the_first_reactants_atoms_e": -0.25}]}], "rates": {"°C": [100, 200, 300, 400], "log10_rate_constant_cm3_per_molecule_and_s": {"ωB97M-V": [-12.9, -13.2, -13.4, -13.5], "PW6B95-D3(BJ)": [-13.5, -13.8, -13.9, -13.9], "PBE0-D3(BJ)": [-13.0, -13.3, -13.5, -13.6], "r²SCAN-D4": [-11.8, -12.4, -12.8, -13.0], "CCSD(T)": [-12.5, -12.9, -13.2, -13.3], "range": [1.7, 1.4, 1.1, 0.9]}, "ωB97M-V_log10_chance_per_collision": [-3.4, -3.8, -4.1, -4.2], "ωB97M-V_limited_at_300_°C_by": "a saddle", "ωB97M-V_tunnelling_factor_at_the_highest_saddle": [1.0, 1.0, 1.0, 1.0]}, "doubts": ["Some of these results are doubtful; see the notes after them."], "notes_on_the_results": {"doubts": ["Its highest saddle lies below the free reactants in electronic energy, where transition-state theory overstates the rate. No barrier was sought on the way into the complex before it."]}, "run_times": ["search over shapes, conformers and spins, with the learned potential OrbMol-v2, 4 runs (2 to 13 atoms): 10 to 44 s each on 4 vCPUs (AMD EPYC, Intel Xeon).", "ωB97X-D3(BJ) relaxations and vibrations, and single points in four functionals, in PySCF, 2 runs (6 to 13 atoms): 623 to 3,068 s each on 8 vCPUs (AMD EPYC).", "ωB97X-D3(BJ) relaxations and vibrations, and single points in four functionals, in PySCF, 2 runs (2 to 9 atoms): 8 to 112 s each on 4 vCPUs (AMD EPYC, Intel Xeon).", "search for a reaction's path, with the learned potential OrbMol-v2, 2 runs (15 atoms): 399 to 571 s each on 16 vCPUs (AMD EPYC).", "ωB97X-D3(BJ) saddle search and vibrations, and single points in four functionals, in PySCF (15 atoms): 1,033 s on 16 vCPUs (AMD EPYC).", "ωB97X-D3(BJ) relaxation of a complex, its vibrations, and single points in four functionals, in PySCF (15 atoms): 2,478 s on 16 vCPUs (AMD EPYC).", "CCSD(T) in a triple-zeta basis, and MP2 in that and a quadruple-zeta one, in PySCF, 2 runs (13 to 15 atoms): 2,808 to 6,813 s each on 32 vCPUs (AMD EPYC).", "CCSD(T) in a triple-zeta basis, and MP2 in that and a quadruple-zeta one, in PySCF (6 atoms): 460 s on 16 vCPUs (AMD EPYC).", "CCSD(T) in a triple-zeta basis, and MP2 in that and a quadruple-zeta one, in PySCF, 2 runs (2 to 9 atoms): 4 to 73 s each on 4 vCPUs (AMD EPYC, Intel Xeon)."]}